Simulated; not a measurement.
{"series": "Single impacts of Ar on β-Si₃N₄(0001) with 6.0 F and 6.0 NH per nm², along the normal, aimed at point 1 of an evenly scattered sequence", "what_changes": "the impact's energy", "about": "These values are gathered from the members' own records, and the series may have further members that aren't given here. A pair of members is compared in the methods that have both. The methods disagree on it if two put it in opposite orders, each by more than any stated margin, and it's otherwise too close to tell if one is within that margin. Signs are counted likewise. A percentage is null where the mean size is within the margin. Agreement between methods doesn't show that they're right.", "quantities": [{"quantity": "the share of its energy that the projectile takes away, in %", "methods_and_checks": ["Each value is from one trajectory of a neutral atom into a slab at rest, by Born–Oppenheimer dynamics in VASP in the functional that is named. It hasn't been checked against measurements. The periodic cells are small, which can change what leaves and the damage. Such cells were tested against much larger ones with Ar, on a learned potential. Where either cell lost an atom off its top, both lost as many in about 70%. The counts of broken bonds differed by 28% of their mean. Bonds are judged by distance."], "members": [{"member": "25 eV", "note": "In r²SCAN: The Ar is reflected, and keeps 2.45 eV (9.8% of its energy). Nothing else leaves within 266 fs. Once relaxed, atoms of the slab that have moved by over 1 Å: 1 H (it began 0.7 Å above the host's top). The furthest move is 3.94 Å. Bonds between its remaining atoms that are broken: 1 N–H. New ones: 1 N–H (1.05 Å). Its own record lists a doubt.", "r²SCAN": 9.8, "PBEsol": 8.7, "RPBE": 11.6}, {"member": "50 eV", "note": "In r²SCAN: The Ar is reflected, and keeps 4.13 eV (8.3% of its energy). Knocked off the top: H. Once relaxed, the slab's remaining atoms are within 0.2 Å of their places, and no bond between them is broken or new.", "r²SCAN": 8.3}]}, {"quantity": "the projectile's greatest depth beneath the host's highest atom, in Å", "methods_and_checks": ["Each value is from one trajectory of a neutral atom into a slab at rest, by Born–Oppenheimer dynamics in VASP in the functional that is named. It hasn't been checked against measurements."], "members": [{"member": "25 eV", "note": "Its own record lists a doubt.", "r²SCAN": -0.22, "PBEsol": 0.23, "RPBE": -0.12}, {"member": "50 eV", "r²SCAN": 1.03}]}, {"quantity": "the greatest kinetic energy of any of the slab's atoms, in eV", "methods_and_checks": ["Each value is from one trajectory of a neutral atom into a slab at rest, by Born–Oppenheimer dynamics in VASP in the functional that is named. It hasn't been checked against measurements."], "members": [{"member": "25 eV", "note": "Its own record lists a doubt.", "r²SCAN": 4.61, "PBEsol": 4.89, "RPBE": 4.86}, {"member": "50 eV", "r²SCAN": 10.39}]}, {"quantity": "the potential energy at the step with the greatest force on the projectile, in eV", "methods_and_checks": ["Single points in VASP on structures from one r²SCAN trajectory for each member, counted from the slab at rest and the projectile far away. All the methods share those structures, and what an impact leaves is partly chance, so their agreement doesn't make a jump between members a trend. No such energy has been checked against a measurement."], "members": [{"member": "25 eV", "note": "Its own record lists a doubt.", "r²SCAN": 11.66, "r²SCAN+rVV10": 11.47, "PBEsol": 10.92, "RPBE": 12.14, "HSE06": 11.79}, {"member": "50 eV", "r²SCAN": 11.81, "r²SCAN+rVV10": 11.64, "PBEsol": 11.05, "RPBE": 12.17}], "agreement": {"margin": 0.2, "all methods": {"on_each_member's_sign": {"agree": 2, "disagree": 0}, "on_each_pair's_order": {"agree": 0, "disagree": 0, "too_close_to_tell": 1}}, "r²SCAN+rVV10 against r²SCAN": {"on_each_member's_sign": {"agree": 2, "disagree": 0}, "on_each_pair's_order": {"agree": 0, "disagree": 0, "too_close_to_tell": 1}, "mean_difference": -0.18, "mean_absolute_difference_as_percent_of_the_mean_size": 1.5, "mean_absolute_difference_in_changes_between_members_as_percent_of_their_mean_size": null}, "PBEsol against r²SCAN": {"on_each_member's_sign": {"agree": 2, "disagree": 0}, "on_each_pair's_order": {"agree": 0, "disagree": 0, "too_close_to_tell": 1}, "mean_difference": -0.75, "mean_absolute_difference_as_percent_of_the_mean_size": 6.4, "mean_absolute_difference_in_changes_between_members_as_percent_of_their_mean_size": null}, "RPBE against r²SCAN": {"on_each_member's_sign": {"agree": 2, "disagree": 0}, "on_each_pair's_order": {"agree": 0, "disagree": 0, "too_close_to_tell": 1}, "mean_difference": 0.42, "mean_absolute_difference_as_percent_of_the_mean_size": 3.6, "mean_absolute_difference_in_changes_between_members_as_percent_of_their_mean_size": null}}}, {"quantity": "the lasting energy of the relaxed slab and of all that left it, in eV", "methods_and_checks": ["Single points in VASP on structures from one r²SCAN trajectory for each member, counted from the slab at rest and the projectile far away. All the methods share those structures, and what an impact leaves is partly chance, so their agreement doesn't make a jump between members a trend. No such energy has been checked against a measurement. The periodic cells are small, which can change what leaves and the damage. Such cells were tested against much larger ones with Ar, on a learned potential. Where either cell lost an atom off its top, both lost as many in about 70%. The counts of broken bonds differed by 28% of their mean. Bonds are judged by distance."], "members": [{"member": "25 eV", "note": "Its own record lists a doubt.", "r²SCAN": 2.1, "r²SCAN+rVV10": 2.09, "PBEsol": 1.89, "RPBE": 1.99}, {"member": "50 eV", "r²SCAN": 4.95, "r²SCAN+rVV10": 4.98, "PBEsol": 5.05, "RPBE": 4.67}], "agreement": {"margin": 0.3, "all methods": {"on_each_member's_sign": {"agree": 2, "disagree": 0}, "on_each_pair's_order": {"agree": 1, "disagree": 0}}, "r²SCAN+rVV10 against r²SCAN": {"on_each_member's_sign": {"agree": 2, "disagree": 0}, "on_each_pair's_order": {"agree": 1, "disagree": 0}, "mean_difference": 0.01, "mean_absolute_difference_as_percent_of_the_mean_size": 0.6, "mean_absolute_difference_in_changes_between_members_as_percent_of_their_mean_size": 1.4}, "PBEsol against r²SCAN": {"on_each_member's_sign": {"agree": 2, "disagree": 0}, "on_each_pair's_order": {"agree": 1, "disagree": 0}, "mean_difference": -0.055, "mean_absolute_difference_as_percent_of_the_mean_size": 4.4, "mean_absolute_difference_in_changes_between_members_as_percent_of_their_mean_size": 10.9}, "RPBE against r²SCAN": {"on_each_member's_sign": {"agree": 2, "disagree": 0}, "on_each_pair's_order": {"agree": 1, "disagree": 0}, "mean_difference": -0.195, "mean_absolute_difference_as_percent_of_the_mean_size": 5.5, "mean_absolute_difference_in_changes_between_members_as_percent_of_their_mean_size": 6.0}}}]}